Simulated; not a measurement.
{"formula": "FePTe", "space_group": "P2_1/c", "property": "effective masses", "method": {"name": "r²SCAN without spin–orbit coupling or phonons, as the bare bands' conductivity masses, averaged over each edge's carriers at 300 K", "program": "The DFT code and BoltzTraP2 26.3.1", "known_error": "We have no test on the edges of a gap that may lie between d levels, whose masses depend strongly on the functional."}, "notes": ["A carrier's mass is the harmonic mean over directions.", "The distance to the next band is the least at one k-point, among the states within 0.1 eV of the edge.", "Spin–orbit coupling on its heavy atoms can change the masses markedly.", "Coordinates of k are in the reciprocal axes of the conventional cell."], "caution": "Some of these results are doubtful; see the notes after them.", "values": {"electron_mass_mₑ": 1.8, "electron_masses_by_direction_mₑ": {"at 7° from [10−1]": 1.4, "along b": 1.9, "at 7° from [101]": 2.3}, "electron_density_of_states_mass_mₑ": 4.3, "effective_density_of_conduction_states_at_300_K_per_cm3": 2.2e+20, "conduction_bottom_at": "zone-boundary point k = (0.5, 0.5, −0.5)", "distance_to_the_next_conduction_band_eV": 0.0, "hole_mass_mₑ": 2.0, "hole_masses_by_direction_mₑ": {"at 5° from a": 1.5, "along b": 1.8, "at 5° from the normal to the ab plane": 3.8}, "hole_density_of_states_mass_mₑ": 2.7, "effective_density_of_valence_states_at_300_K_per_cm3": 1.1e+20, "valence_top_at": "zone-boundary point k = (0.5, 0, 0)", "distance_to_the_next_valence_band_eV": 0.0}, "structure": {"cell": {"a": 6.048, "b": 5.938, "c": 6.032, "beta": 113.32}, "sites": [["Fe", "4e", 0.2956, 0.0172, 0.2959], ["P", "4e", 0.361, 0.1459, 0.6624], ["Te", "4e", 0.1563, 0.6246, 0.3602]], "relaxed_in": "r²SCAN", "starting_structure": "a guess, made by putting other elements into a known structure and scaling its cell"}, "ground_state": {"method": "r²SCAN", "program": "dft", "energy_above_hull_meV_per_atom": 74, "magnetic_order": "none"}, "notes_on_the_results": {"notes": ["Two bands meet at the conduction bottom, to within 5 meV.", "HSE06 puts the conduction bottom near k = (0.22, 0.36, 0.17), so the electrons' masses may differ from these.", "HSE06 puts the valence top near k = (0.4, 0, −0.4), so the holes' masses may differ from these.", "The remaining notes are on the crystal's structure and ground state.", "The crystal's relaxation moved far from the starting structure.", "Without spin–orbit coupling, a narrow gap in r²SCAN of a compound of Sb, Te, Hg or Tl can be too wide as well as too narrow."]}, "run_times": {"this_property": ["r²SCAN single point with band energies, 5 runs (12 atoms, 48 k-points): from 7 s (bands at 86 k-points) to 16 s (bands at 320 k-points) on 16 vCPUs (AMD EPYC), summing to 59 s.", "BoltzTraP2, band interpolation and Boltzmann transport (12 atoms, 8 bands, 607 irreducible k-points): 7 s on 4 vCPUs (AMD EPYC).", "Together these used 16 vCPU-minutes."]}}